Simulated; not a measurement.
{"film": "amorphous InGaZnO₄ of low density (5.24 g/cm³)", "defect": "a doubly ionised oxygen vacancy", "series": "Oxygen vacancies in whole cells of amorphous In–Ga–Zn oxides, from film to film", "method": "Plane-wave PAW DFT in our DFT code, at the one k-point (¼, ¼, ¼) and at the film's own fixed lattice. r²SCAN found the structures, with the middle of a smooth cutoff at 330 eV in the searches and then at 540 eV. HSE06, DD-PBE0 and HISS are single points at those structures, at 510 eV. DD-PBE0 has 1/ε∞ = 0.307 of exact exchange, by the film's calculated ε∞, and HISS is a double range-separated hybrid. An even number of electrons was relaxed without spin, and then tested for a lower magnetic state in r²SCAN, but not in the hybrids. \"HSE06, relaxed\" has each structure converged again in HSE06. The search alone was at the k-point (½, ½, ½). A site is named by the metals about its O in the perfect film. A vacancy's site is the O's place that is left over when all O are matched to those by the least movement. The vacancy was relaxed at every O, and again with each near O halfway into it. Further starts came from a learned potential, which relaxed nine hard shakes at every O, and annealed the 16 lowest sites for 16 ps at up to 900 K. The neutral vacancy was relaxed at every O and about the lowest ionised forms, with metals drawn together, but had no anneal of its own, which may raise the level. A neutral form counts only if it keeps its electrons, though one that gives them to the conduction band may lie lower. A minimum or a hop wasn't kept if its atoms that move over 0.5 Å (16 or more, for a neutral form) form a chain across the cell, and so join their own images. A glass can relax for good when it's disturbed. So at low or limiting minima the defect was undone and the film relaxed, and any gain of over 0.05 eV was added back there, and at each minimum that is nearer to that film than to the first. That test can miss a gain, so a low site may still owe some of its depth to one. It can also find a gain that a form hadn't taken, which puts that form too high. A vacancy's O was put back in its own place and in other holes, 24 of them for the lowest sites. Hops between those minima were then tried in rounds, the likeliest to carry the flow first, by nudged elastic bands, and each saddle was converged and relaxed down both sides. It gets the lesser of their gains, and lies no lower than either. A converged elastic band also joins its own ends, at its top, and a low one that failed to was run longer, with twice the images. A band can step over a narrow saddle or a gain, or pass through a minimum or a hop that spans the cell, and so may join its ends too low. A minimum's chain across the cell was counted from the first film. But once the search had ended, up to two refused minima of charge +2 were tested further, if they lay over 0.05 eV under the lowest and had no chain as counted from a film that had relaxed for good. Each was kept if it stayed that low after more tests for a gain, and also after allowing for its change against plain vacancies in a cell four times as large. A gain that those tests found was also added back at any kept minimum that is nearer to its film than to every earlier one. The long-range barrier is the top of the lowest way that was found from a site to its own periodic image, over the cell's lowest site, without the zero-point energy. The diffusivity D is that of one defect in equilibrium on the whole periodic network, as the mean of three axes. The search aims at the lowest way in any direction, so D is often that of one channel, which repeats from cell to cell. Rates are from harmonic transition-state theory with quantum modes and no thermal expansion, times Skodje and Truhlar's tunnelling factor for a parabolic barrier. A prefactor is one saddle's rate divided by exp(−barrier/kT), so it includes the zero-point energy, which the barrier leaves out. Every method's rate has r²SCAN's prefactor, in which any other mode within 15 cm⁻¹ of zero counts as 15. The modes are the whole cell's, at the search's settings. A site's share of the time includes its vibrations' free energy, and a rate from the lowest site counts only for that site's share. Only the sites and saddles that matter most were converged at 540 eV, and have their own hybrids and modes. The rest keep the search's energies, moved as those moved on average, though a hybrid can reorder them by a few tenths of an eV. A linear fit of ours, of the hybrids' energies to interatomic distances, then picked any further minima of charge +2 that a hybrid might put under the lowest, and up to three of those were converged too. One was passed over if it lay in another relaxed film, or if its own or a neighbour's undoing showed a gain in r²SCAN, or by that fit one of over half its depth in a hybrid. No value is the fit's. It also picked saddles to converge, where their assumed heights made a hybrid's way across seem too low or too high. A step's free energy is never taken as lower than that of either end. Where unconverged minima more than halved D in that way, the weightiest were converged too. A missed hop would make D too low, and a missed deeper site too high. A real film also has rarer and deeper sites than one cell, and other defects that trap, so fewer defects should move more slowly there. A formation energy has the Fermi level at the same method's conduction edge, with the atoms at rest, counts O from ½O₂ and H from ½H₂, and has Kumagai and Oba's correction for a charge's images, as the mean over the cell's converged structures at that charge. The level is the Fermi level at which the lowest forms that were found at the two charges tie, wherever they lie in the cell. It's counted from that edge, so one in the gap is negative. D is the vacancy's, as the net flow of O that it carries, and not a tracer's. D at the edge is for the Fermi level at the conduction edge, if the ionised vacancy freely becomes the cell's lowest neutral one, which is assumed not to move. That one's hops would raise it, and a lower neutral form would lower it. It leaves out the charge +1, and the change in vibrations between those two. In, Ga and Zn count as bonded to O within 2.65, 2.35 and 2.5 Å, and to H within 2.45, 2.2 and 2.25. A bond to O is broken or made if it passes that by 0.15 Å on both sides.", "film's_making": "The film is modelled by 8 cubic, periodic and stoichiometric cells of 168 atoms, with no surface and no hydrogen of their own. A learned potential cooled each from a melt, at 10 K/ps from 1,900 to 700 K, in a swollen box that it then released, which left it less dense, with wider voids. r²SCAN relaxed the cells to zero pressure, though a cube keeps a shear stress of about 1 GPa, and aged them: it put a vacancy (neutral, and +2) or a proton at each O, or a hydride beside each metal atom, relaxed, undid that and relaxed again, and kept any form that was over 0.04 eV lower with no O–O or metal–metal bond. A wider search can still find lower ones. A sputtered or ALD film isn't made so, and its structure may differ.", "known_errors": "An ionised vacancy's change fills much of so small a cell, so one cell's figures are rough. In six cells of different compositions, r²SCAN's search went on with more starts at every O, about 65% more hops and a longer anneal at 1,000 K. That found a lower way across in three, by 0.10 to 0.32 eV, and moved the barrier by 0.13 eV (root mean square; 9%) and D at 300 °C by 0.9 of a decade. In 12 cells the lowest site and the two weightiest saddles were converged again in a cell eight times as large, in r²SCAN at the lower cutoff and with no new search. The heights of 19 saddles moved by 0.27 eV (root mean square; 19% of the mean barrier), and by up to 0.8, while 5 didn't converge. None of those cells was of lowered density. A minimum that is nearer to several relaxed films than to the first takes the greatest of their gains, which may be too much. At the search's own sites every method takes r²SCAN's gain, which the lowest has in about a third of the cells. Some of a site's depth in a hybrid may be a gain of the film's that r²SCAN lacks. The remaining tests were of single hops in such films. At the full cutoff and with opposite finite differences, 12 hops' r²SCAN prefactors moved by 0.08 of a decade (root mean square; 20%), but the harmonic approximation itself wasn't tested. At the same structures, 31 r²SCAN barriers differed in VASP by 0.05 eV (root mean square; 6%). Against the RPA at the same structures, 36 barriers of defects with H were on average 12% lower in r²SCAN, and 7 to 8% in HSE06 and DD-PBE0, while HISS's scattered by 12%. For 24 of bare vacancies, the root mean square difference was 5% in HSE06 and DD-PBE0, 10% in r²SCAN and 14% in HISS.", "lab_check": "We found no measured barrier or rate that is known to be this defect's, so these values are unchecked. Models of films' anneals and transistors' drift that were built on like calculations have missed their tests against measurements.", "cell": {"name": "cell 7", "atoms": "In24 Ga24 Zn24 O96", "side_Å": 13.43, "film's_density_g/cm³": 5.24, "defects_per_cm³": "4e+20"}, "search": "676 relaxations and 630 tried hops gave 569 minima and 346 saddles that were kept. Of those, 3 sites and 10 tops were converged at 540 eV and kept, which in r²SCAN at 300 °C have 98% of the defect's time and 67% of the resistance. The main ones are given.", "lowest_sites": [{"site": "O 91 (InGaZn)", "film's_change": {"furthest_move": "Zn by 1.71 Å", "move_over_0.5_Å": "3 Zn, 1 Ga, 8 O and 3 In", "bonds_broken": "3 In–O and 5 Zn–O", "bonds_made": "5 In–O, 1 Ga–O and 5 Zn–O"}, "over_the_lowest_eV": {"r²SCAN": 0.0, "HSE06": 0.0, "DD-PBE0": 0.0, "HISS": 0.0, "HSE06, relaxed": 0.0}, "share_of_the_defect's_time_in_r²SCAN": {"100 °C": "98%", "400 °C": "70%"}}, {"site": "O 162 (Ga2Zn)", "film's_change": {"furthest_move": "Zn by 1.33 Å", "move_over_0.5_Å": "5 Zn and 4 O", "bonds_broken": "6 Zn–O", "bonds_made": "1 In–O, 2 Ga–O and 5 Zn–O"}, "over_the_lowest_eV": {"r²SCAN": 0.2, "HSE06": 0.29, "DD-PBE0": 0.43, "HISS": 0.66, "HSE06, relaxed": 0.29}, "share_of_the_defect's_time_in_r²SCAN": {"100 °C": "2%", "400 °C": "14%"}}], "lowest_way_across_in_r²SCAN": {"steps": 16, "sites": "O 83 (In2Zn), O 115 (In2GaZn), O 131 (In2GaZn), O 72 (In2Zn2), O 81 (InZn2), O 83 (In2Zn)"}, "limiting_steps": [{"step": "O moves into the vacancy", "top": "a saddle", "sites": ["In2Zn", "In2Zn2"], "O_moves_Å": 2.13, "film's_change": {"furthest_move": "O by 2.13 Å", "move_over_0.5_Å": "2 O, 2 In and 2 Zn", "bonds_broken": "4 In–O and 1 Zn–O", "bonds_made": "2 In–O"}, "moving_O's_metals": "Zn at 1.92 Å (3 O), In at 2.09 Å (4 O), In at 2.51 Å (5 O)", "atoms_within_3.5_Å_of_the_moving_O_xyz": "O 0.00 0.00 0.00; Zn -0.17 -1.56 -1.10; In 0.80 -0.96 1.67; In 2.15 1.30 -0.02; In -2.38 1.46 0.68; O 2.72 -0.35 1.16; O 1.36 2.06 1.78; Zn -0.60 2.67 -1.48; O 0.16 -1.30 -2.92; O -1.20 2.96 0.29; O -0.01 -0.11 3.34; O -0.57 -3.28 -0.43; O 1.25 3.14 -0.82", "imaginary_wavenumber_cm⁻¹": 112, "over_the_lowest_site_eV": {"r²SCAN": 1.39, "HSE06": 1.22, "DD-PBE0": 1.24, "HISS": 1.27, "HSE06, relaxed": 1.21}, "prefactor_from_r²SCAN's_lowest_site_THz": {"100 °C": 1.3, "200 °C": 1.7, "300 °C": 2.1, "400 °C": 2.3}, "share_of_the_network's_resistance_in_r²SCAN": {"100 °C": "22%", "400 °C": "9%"}}, {"step": "the film rearranges about the defect", "top": "a saddle", "sites": ["In2GaZn", "InZn2"], "O_moves_Å": 1.35, "film's_change": {"furthest_move": "O by 1.35 Å", "move_over_0.5_Å": "1 O and 1 Zn", "bonds_broken": "3 Zn–O", "bonds_made": "1 In–O"}, "moving_O's_metals": "Zn at 1.82 Å (3 O), In at 2.00 Å (4 O)", "atoms_within_3.5_Å_of_the_moving_O_xyz": "O 0.00 0.00 0.00; Zn 1.23 0.84 -1.05; In -1.83 0.07 0.82; O -1.23 -1.25 2.37; In 0.77 -1.11 2.70; Zn -1.12 0.11 -2.95; O 1.03 1.01 3.01; O 2.49 -0.07 -2.29; O 1.36 2.68 -1.58", "imaginary_wavenumber_cm⁻¹": 101, "over_the_lowest_site_eV": {"r²SCAN": 1.53, "HSE06": 1.46, "DD-PBE0": 1.48, "HISS": 1.49, "HSE06, relaxed": 1.45}, "prefactor_from_r²SCAN's_lowest_site_THz": {"100 °C": 250.0, "200 °C": 290.0, "300 °C": 320.0, "400 °C": 340.0}, "share_of_the_network's_resistance_in_r²SCAN": {"100 °C": "17%", "400 °C": "19%"}}, {"step": "the film rearranges about the defect", "top": "a saddle", "sites": ["InZn2", "InZn2"], "O_moves_Å": 1.43, "film's_change": {"furthest_move": "O by 1.43 Å", "move_over_0.5_Å": "4 O and 2 In", "bonds_broken": "4 In–O", "bonds_made": "3 In–O and 1 Zn–O"}, "moving_O's_metals": "Zn at 1.92 Å (4 O), Zn at 1.92 Å (4 O), In at 2.64 Å (5 O)", "atoms_within_3.5_Å_of_the_moving_O_xyz": "O 0.00 0.00 0.00; Zn 0.30 1.36 -1.32; Zn -1.68 -0.78 0.51; In -0.22 1.35 2.26; In 0.66 -1.57 -2.05; O -1.21 2.57 -0.97; O -1.97 0.07 2.30; O 0.59 0.22 -2.98; O 1.03 -2.92 -0.53; O -1.48 -2.67 1.17; O -3.41 -0.23 -0.43; O 1.87 2.51 -1.47", "imaginary_wavenumber_cm⁻¹": 178, "over_the_lowest_site_eV": {"r²SCAN": 1.25, "HSE06": 1.31, "DD-PBE0": 1.46, "HISS": 1.63, "HSE06, relaxed": 1.26}, "prefactor_from_r²SCAN's_lowest_site_THz": {"100 °C": 2000.0, "200 °C": 1600.0, "300 °C": 1400.0, "400 °C": 1300.0}, "share_of_the_network's_resistance_in_r²SCAN": {"100 °C": "18%", "400 °C": "11%"}, "sets_the_barrier_in": ["r²SCAN"]}, {"step": "the film rearranges about the defect", "top": "a saddle", "sites": ["InZn2"], "O_moves_Å": 1.09, "film's_change": {"furthest_move": "O by 1.09 Å", "move_over_0.5_Å": "1 O, 1 Ga and 1 In", "bonds_broken": "1 Ga–O and 2 Zn–O", "bonds_made": "1 In–O and 1 Ga–O"}, "moving_O's_metals": "Zn at 1.85 Å (3 O), In at 2.04 Å (4 O)", "atoms_within_3.5_Å_of_the_moving_O_xyz": "O 0.00 0.00 0.00; Zn 1.07 0.35 -1.47; In -1.98 -0.38 0.30; In 0.55 -1.57 2.16; Ga 0.85 1.99 1.73; O 0.81 0.47 2.65; O -1.44 -1.80 1.78; O 2.08 2.45 0.42; O 1.06 2.16 -2.18", "imaginary_wavenumber_cm⁻¹": 101, "over_the_lowest_site_eV": {"r²SCAN": 1.54, "HSE06": 1.49, "DD-PBE0": 1.52, "HISS": 1.53, "HSE06, relaxed": 1.45}, "prefactor_from_r²SCAN's_lowest_site_THz": {"100 °C": 410.0, "200 °C": 470.0, "300 °C": 510.0, "400 °C": 540.0}, "share_of_the_network's_resistance_in_r²SCAN": {"100 °C": "14%", "400 °C": "13%"}, "sets_the_barrier_in": ["HSE06", "DD-PBE0", "HISS", "HSE06, relaxed"]}], "long-range_barrier_eV": {"r²SCAN": 1.49, "HSE06": 1.49, "DD-PBE0": 1.52, "HISS": 1.53, "HSE06, relaxed": 1.45}, "its_range_across_methods": {"eV": 0.08, "percent_of_their_mean": 5}, "that_barrier_plus_the_lowest_site's_formation_energy_eV": {"r²SCAN": 3.69, "HSE06": 3.98, "DD-PBE0": 5.01, "HISS": 4.74, "HSE06, relaxed": 4.03}, "plainly_relaxed_vacancies_over_the_lowest_site_in_r²SCAN_eV": {"least": 0.46, "median": 1.84}, "level_(+2/0)_between_the_lowest_forms,_from_the_conduction_edge_eV": {"r²SCAN": 0.1, "HSE06": -0.17, "DD-PBE0": -0.62, "HISS": -0.34, "HSE06, relaxed": -0.21}, "diffusivity": {"100 °C": {"log10_of_D_in_cm²/s": {"r²SCAN": -20.3, "HSE06": -19.6, "DD-PBE0": -20.4, "HISS": -21.3, "HSE06, relaxed": -19.3}, "range_in_decades": 2.0, "log10_of_D_at_the_edge": {"r²SCAN": -20.3, "DD-PBE0": -37.0, "HISS": -30.5, "HSE06, relaxed": -25.0}}, "200 °C": {"log10_of_D_in_cm²/s": {"r²SCAN": -16.1, "HSE06": -15.4, "DD-PBE0": -16.1, "HISS": -17.0, "HSE06, relaxed": -15.2}, "range_in_decades": 1.8, "log10_of_D_at_the_edge": {"r²SCAN": -16.1, "HSE06": -19.1, "DD-PBE0": -29.3, "HISS": -24.3, "HSE06, relaxed": -19.7}}, "300 °C": {"log10_of_D_in_cm²/s": {"HSE06": -12.8, "DD-PBE0": -13.4, "HISS": -14.2, "HSE06, relaxed": -12.6}, "range_in_decades": 1.6}, "400 °C": {"log10_of_D_in_cm²/s": {"r²SCAN": -11.4, "HSE06": -10.9, "DD-PBE0": -11.5, "HISS": -12.2, "HSE06, relaxed": -10.8}, "range_in_decades": 1.4, "log10_of_D_at_the_edge": {"r²SCAN": -11.4, "HSE06": -13.4, "DD-PBE0": -20.6, "HISS": -17.3, "HSE06, relaxed": -13.9}}}, "Arrhenius_fit_of_D": {"activation_energy_eV": {"r²SCAN": 1.48, "HSE06": 1.44, "DD-PBE0": 1.49, "HISS": 1.51, "HSE06, relaxed": 1.41}, "log10_of_D0_in_cm²/s": {"r²SCAN": -0.3, "HSE06": -0.1, "DD-PBE0": -0.3, "HISS": -0.9, "HSE06, relaxed": -0.2}}, "notes": ["The defect was undone at 97 minima of charge +2, and gains of up to 1.09 eV were added back at 86 of all 569.", "In the search's r²SCAN a refused minimum lay 0.07 eV (5% of the long-range barrier) under the lowest site, in a film that had relaxed for good, with the gain that was then known added back. It wasn't kept, as its own or a neighbouring minimum's test found a still lower film, though it may not have taken all that gain.", "In the search's r²SCAN a refused minimum lay 0.05 eV (3% of the long-range barrier) under the lowest site, in a film that had relaxed for good, with the gain that was then known added back. It wasn't kept, as its own or a neighbouring minimum's test found a still lower film, though it may not have taken all that gain.", "The closing checks raised the way's top by 0.09 eV in r²SCAN, and no other way was tried after that.", "In r²SCAN the barrier is over its step's own height, by a gain that was added back at a minimum further along that hop."], "run_times": ["rough r²SCAN relaxations of a search, in our DFT code, 24 runs (168 atoms): 45 to 1,220 s each on 8 vCPUs (AMD EPYC, Intel Xeon).", "rough r²SCAN searches for saddles, from guesses or nudged elastic bands, with their descents, in our DFT code, 210 runs (167 atoms): 28 to 165 s each on one H200.", "rough r²SCAN relaxations of a search, in our DFT code, 324 runs (168 atoms): 8 to 50 s each on one H200.", "rough r²SCAN relaxations of a search, in our DFT code (168 atoms): 10 s on one H100.", "rough r²SCAN nudged elastic bands with twice the images, and their saddles and descents, in our DFT code, 3 runs (167 atoms): 61 to 133 s each on one H200.", "rough r²SCAN relaxations of a search, in our DFT code, 16 runs (168 atoms): 99 to 804 s each on 4 vCPUs (AMD EPYC, Intel Xeon).", "r²SCAN relaxation and single point, in our DFT code, 3 runs (167 atoms): 14 to 19 s each on one H200.", "single points in HSE06, DD-PBE0, HISS, with the search for lower states, in our DFT code, 13 runs (167 atoms): 39 to 67 s each on one H200.", "HSE06 relaxation and single point, in our DFT code, 3 runs (167 atoms): 25 to 36 s each on one H200.", "the whole cell's rough r²SCAN force constants, by finite differences, in our DFT code, 13 runs (167 atoms): 122 to 150 s each on one H200.", "r²SCAN saddle search and single point, in our DFT code, 10 runs (167 atoms): 14 to 26 s each on one H200.", "HSE06 saddle search and single point, in our DFT code, 10 runs (167 atoms): 31 to 68 s each on one H200.", "the molecule O₂ in each method, in our DFT code (2 atoms): 46 s on one H200."]}